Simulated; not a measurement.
{"subject": "Diffusion of Cl along the coincidence interface of Rh(111) with N-terminated WC-type TaN(0001)", "series": ["Solutes and the host's own atoms diffusing along the coincidence interface of Rh(111) with N-terminated WC-type TaN(0001), in which the moving element changes", "Diffusion of Cl along interfaces of Rh (fcc), in which the liner or cap changes"], "method": "Plane-wave PAW r²SCAN, at a cutoff of 510 eV, with no spin–orbit coupling, zero-point energy, tunnelling or entropy. The periodic cell has 187 sites and one defect, 10.7 Å from its images. Its size is fixed, as are the atoms at its second interface, 12.8 Å away through the Rh and 9.9 Å on the other side. The perfect crystal's cell has 108 sites, and meshes that are about as dense. A learned potential proposed the defect's forms and the hops between them, some of several atoms at once, from 4.5 Å into the Rh, where heights are negative, to 1.0 Å beyond the interface. The guest wasn't tried on the sites of the TaN or inside that, where it may lie lower. An optimiser of ours then relaxed on r²SCAN's forces the forms that might be lowest, and the forms and saddles of the lowest routes, aiming at 0.03 eV/Å, on 4 k-points and with a Gaussian smearing of 0.25 eV. Those runs had no spin. It passed by those of the host's hops that the potential, corrected by the case's DFT results, put about 0.3 eV or more under their route's top. Hops in which atoms pass from site to site in a ring round the cell were left out. Each relaxed hop was traced from end to end, in steps that move no atom by more than about 1 Å, so a short one may have no points but its ends and its top. No frequencies were calculated. Each energy is a single point on 25 k-points, with a search for lower electronic states, extrapolated from a smearing of 0.15 eV. There the program solves a few k-points and interpolates to the rest, and the search's trials take a coarser mesh. The other methods are such single points on r²SCAN's deciding structures, on 25 k-points, scaled to their own volume of Rh: PBEsol (480 eV, lengths × 0.9943) and RPBE (480 eV, lengths × 1.0142). Lengths, charges and moments are r²SCAN's. A route is a chain of hops that carries Cl on without end, at least partly along the named direction, and its migration barrier is its highest point over that defect's lowest form. A guest and its vacancy or extra atom travel together, within about half the cell's width, so routes on which they part are left out. Each activation energy counts from the lowest state in its own cell, so where the interface binds the mover it can have a higher one than the crystal and still carry more. An activation energy adds the cost of forming that defect from the lowest state of Cl in the same cell, with the host's atoms taken from or given to the perfect crystal.", "known_errors": "In random cases without a gap, a second search, twice as hard and on another potential, changed the easiest direction's value by 0.03 eV on average (2% of the mean value), and by over 0.1 eV in 4 of 32, and the other direction's by 0.02 eV on average (1% of the mean value), and by over 0.1 eV in 3 of 32. In tests, mostly of metals' grain boundaries, a new search in a cell of about twice the area changed the easiest direction's value by 0.15 eV on average (8% of the mean value), and by over 0.1 eV in 7 of 12, and the other direction's by 0.13 eV on average (6% of the mean value), and by over 0.1 eV in 3 of 11. One ordered boundary or interface at 0 K isn't a real one, which is more disordered and has many routes.", "lab_check": "This sort missed its lab check, of activation energies along wires' interfaces. Differences between liners or caps were off by 0.39 eV, or 128% of their measured size. Real liners and caps are often amorphous, and ours are crystals.", "clean_interface": {"method": "r²SCAN", "surface_cells_of_wire_and_partner": [16, 13], "angle_between_their_shortest_lattice_vectors_deg": 13.9, "wire_strain_percent": 0, "partner_principal_strains_percent": [1.5, 1.5], "wire_thickness_A": 12.8, "partner_thickness_A": 10.0, "wire_atoms_in_a_full_layer": 16, "wire_atoms_added_at_the_interface": 0, "wires_outer_layers": [{"atoms": 16, "spacing_from_the_partners_first_layer_A": 1.81}], "pairs_across_the_interface": {"Rh-N": {"shortest_A": 1.97, "within_2.56_A": {"pairs_per_nm2": 19.0, "mean_A": 2.11}}, "Rh-Ta": {"shortest_A": 2.96, "within_3.74_A": {"pairs_per_nm2": 33.0, "mean_A": 3.38}}}, "work_of_parting_one_layer_within_the_wire_J_m2": 4.37, "found_by": "learned potentials' searches over translations and the number of the wire's atoms, with the lowest forms relaxed in r²SCAN. The orientation and termination were chosen, and the interface was kept sharp."}, "in_the_perfect_crystal": [{"defect": "Cl on a site", "searched": {"PET-MAD": {"starts": 5, "forms": 1}, "r²SCAN": {"forms": 1}}, "forms": [{"form": "A", "Cl": {"neighbours_A": {"Rh": [2.41, 2.41, 2.41, 2.41]}, "next_atom_beyond_those_A": 2.79, "Voronoi_volume_A3": 14.2, "from_the_nearest_Rh_site_A": 0.52, "Bader_charge_e": -0.4}, "over_the_lowest_form_eV": {"r²SCAN": 0.0}}], "lowest_form_over_the_lowest_state_of_Cl_here_eV": {"r²SCAN": 0.0, "PBEsol": 0.0, "RPBE": 0.0}}, {"defect": "Cl in place of Rh, with one Rh vacancy", "searched": {"PET-MAD": {"starts": 20, "forms": 5, "paths": 13}, "r²SCAN": {"forms": 2, "paths": 1, "further_tops_looked_at": 1}}, "forms": [{"form": "A", "Cl": {"neighbours_A": {"Rh": [2.36, 2.36, 2.36, 2.37]}, "next_atom_beyond_those_A": 3.04, "Voronoi_volume_A3": 17.0, "from_the_nearest_Rh_site_A": 1.34, "Bader_charge_e": -0.42}, "emptiest_Rh_site_before_it_was_emptied": {"neighbours_A": {"Rh": [2.69, 2.69, 2.69, 2.69, 2.69, 2.69, 2.69, 2.69, 2.69, 2.69, 2.69, 2.69]}, "next_atom_beyond_those_A": 3.8, "Voronoi_volume_A3": 13.7}, "nearest_atom_to_that_site_now_A": 1.35, "Cl_to_that_A": 1.35, "over_the_lowest_form_eV": {"r²SCAN": 0.0}}, {"form": "B", "Cl": {"neighbours_A": {"Rh": [2.41, 2.41, 2.42, 2.42]}, "next_atom_beyond_those_A": 2.76, "Voronoi_volume_A3": 14.3, "from_the_nearest_Rh_site_A": 0.54, "Bader_charge_e": -0.41}, "emptiest_Rh_site_before_it_was_emptied": {"neighbours_A": {"Rh": [2.69, 2.69, 2.69, 2.69, 2.69, 2.69, 2.69, 2.69, 2.69, 2.69, 2.69, 2.69]}, "next_atom_beyond_those_A": 3.8, "Voronoi_volume_A3": 13.7}, "nearest_atom_to_that_site_now_A": 2.59, "Cl_to_that_A": 4.21, "over_the_lowest_form_eV": {"r²SCAN": 1.24}}], "lowest_form_over_the_lowest_state_of_Cl_here_eV": {"r²SCAN": 0.44, "PBEsol": 0.79, "RPBE": 0.46}, "main_hops": [{"hop": 1, "between_forms": ["A", "B"], "atoms_that_move_A": [["Rh", 2.57], ["Cl", 1.02]], "Cl_at_the_top": {"neighbours_A": {"Rh": [2.35, 2.37, 2.38, 2.38, 2.45]}, "next_atom_beyond_those_A": 2.99, "Voronoi_volume_A3": 15.2, "Bader_charge_e": -0.4}, "top_over_its_two_ends_eV": {"r²SCAN": [2.29, 1.04]}, "top_over_the_lowest_form_eV": {"r²SCAN": 2.29}}], "lowest_route_in_any_direction": {"hops_in_a_repeat": 4, "repeat_A": 2.69, "highest_hop": 1, "migration_barrier_eV": {"r²SCAN": 2.29, "PBEsol": 2.39, "RPBE": 2.13}}}, {"defect": "Cl as an interstitial, or on a site beside an interstitial Rh atom", "searched": {"PET-MAD": {"starts": 44, "forms": 3, "paths": 24}, "r²SCAN": {"forms": 2, "paths": 1}}, "forms": [{"form": "A", "Cl": {"neighbours_A": {"Rh": [2.15, 2.15, 2.15, 2.15, 2.15, 2.15]}, "next_atom_beyond_those_A": 3.34, "Voronoi_volume_A3": 9.9, "from_the_nearest_Rh_site_A": 1.9, "Bader_charge_e": -0.42}, "over_the_lowest_form_eV": {"r²SCAN": 0.0}}, {"form": "B", "Cl": {"neighbours_A": {"Rh": [2.06, 2.06, 2.06, 2.06]}, "next_atom_beyond_those_A": 3.18, "Voronoi_volume_A3": 11.9, "from_the_nearest_Rh_site_A": 1.65, "Bader_charge_e": -0.31}, "over_the_lowest_form_eV": {"r²SCAN": 0.41}}], "lowest_form_over_the_lowest_state_of_Cl_here_eV": {"r²SCAN": 2.51, "PBEsol": 2.51, "RPBE": 2.36}, "main_hops": [{"hop": 1, "between_forms": ["B", "A"], "atoms_that_move_A": [["Cl", 1.65]], "Cl_at_the_top": {"neighbours_A": {"Rh": [2.04, 2.04, 2.04, 2.41, 2.61, 2.61, 2.62]}, "next_atom_beyond_those_A": 3.12, "Voronoi_volume_A3": 11.1, "Bader_charge_e": -0.4}, "top_over_its_two_ends_eV": {"r²SCAN": [0.95, 1.36]}, "top_over_the_lowest_form_eV": {"r²SCAN": 1.36}}], "lowest_route_in_any_direction": {"hops_in_a_repeat": 2, "repeat_A": 2.69, "highest_hop": 1, "migration_barrier_eV": {"r²SCAN": 1.36, "PBEsol": 1.51, "RPBE": 1.23}}}], "at_the_interface": [{"defect": "Cl on a site", "searched": {"PET-MAD": {"starts": 28, "forms": 12}, "r²SCAN": {"forms": 3}}, "forms": [{"form": "A", "Cl": {"height_A": -1.43, "neighbours_A": {"Rh": [2.35, 2.36, 2.37, 2.7, 2.72, 2.79, 2.81, 2.87, 2.9], "N": [2.8, 3.01, 3.03]}, "next_atom_beyond_those_A": 3.5, "Voronoi_volume_A3": 13.8, "from_the_nearest_Rh_site_A": 0.53, "Bader_charge_e": -0.39}, "over_the_lowest_form_eV": {"r²SCAN": 0.0}}], "lowest_form_over_the_lowest_state_of_Cl_here_eV": {"r²SCAN": 0.13, "PBEsol": 0.0, "RPBE": 0.23}}, {"defect": "Cl in place of Rh, with one Rh vacancy", "searched": {"PET-MAD": {"starts": 292, "forms": 229, "paths": 204}, "r²SCAN": {"forms": 11, "paths": 9, "further_tops_looked_at": 14}}, "forms": [{"form": "A", "Cl": {"height_A": -1.29, "neighbours_A": {"Rh": [2.25, 2.4, 2.45, 2.5, 2.86], "N": [2.69, 2.73]}, "next_atom_beyond_those_A": 2.94, "Voronoi_volume_A3": 15.3, "from_the_nearest_Rh_site_A": 0.8, "Bader_charge_e": -0.37}, "emptiest_Rh_site_before_it_was_emptied": {"height_A": -0.95, "neighbours_A": {"N": [2.15]}, "next_atom_beyond_those_A": 2.58, "Voronoi_volume_A3": 13.0}, "nearest_atom_to_that_site_now_A": 2.0, "Cl_to_that_A": 2.0, "over_the_lowest_form_eV": {"r²SCAN": 0.0}}, {"form": "B", "Cl": {"height_A": -1.31, "neighbours_A": {"Rh": [2.28, 2.42, 2.45, 2.47]}, "next_atom_beyond_those_A": 2.72, "Voronoi_volume_A3": 15.2, "from_the_nearest_Rh_site_A": 0.78, "Bader_charge_e": -0.38}, "emptiest_Rh_site_before_it_was_emptied": {"height_A": -0.81, "neighbours_A": {"N": [2.22, 2.23]}, "next_atom_beyond_those_A": 2.58, "Voronoi_volume_A3": 12.9}, "nearest_atom_to_that_site_now_A": 2.1, "Cl_to_that_A": 2.1, "over_the_lowest_form_eV": {"r²SCAN": 0.03}}, {"form": "C", "Cl": {"height_A": -1.35, "neighbours_A": {"Rh": [2.27, 2.41, 2.48, 2.49, 2.67], "N": [2.6]}, "next_atom_beyond_those_A": 2.97, "Voronoi_volume_A3": 15.2, "from_the_nearest_Rh_site_A": 0.51, "Bader_charge_e": -0.38}, "emptiest_Rh_site_before_it_was_emptied": {"height_A": -0.95, "neighbours_A": {"N": [2.15]}, "next_atom_beyond_those_A": 2.58, "Voronoi_volume_A3": 13.0}, "nearest_atom_to_that_site_now_A": 2.19, "Cl_to_that_A": 2.44, "over_the_lowest_form_eV": {"r²SCAN": 0.06}}, {"form": "D", "Cl": {"height_A": -1.29, "neighbours_A": {"Rh": [2.27, 2.35, 2.43, 2.51, 2.76], "N": [2.71, 2.87]}, "next_atom_beyond_those_A": 2.89, "Voronoi_volume_A3": 15.0, "from_the_nearest_Rh_site_A": 0.75, "Bader_charge_e": -0.37}, "emptiest_Rh_site_before_it_was_emptied": {"height_A": -0.81, "neighbours_A": {"N": [2.22, 2.23]}, "next_atom_beyond_those_A": 2.58, "Voronoi_volume_A3": 12.9}, "nearest_atom_to_that_site_now_A": 2.23, "Cl_to_that_A": 2.23, "over_the_lowest_form_eV": {"r²SCAN": 0.49}}, {"form": "E", "Cl": {"height_A": -1.34, "neighbours_A": {"Rh": [2.28, 2.33, 2.47, 2.51, 2.62], "N": [2.6]}, "next_atom_beyond_those_A": 2.93, "Voronoi_volume_A3": 14.8, "from_the_nearest_Rh_site_A": 0.54, "Bader_charge_e": -0.37}, "emptiest_Rh_site_before_it_was_emptied": {"height_A": -0.87, "neighbours_A": {"N": [2.12]}, "next_atom_beyond_those_A": 2.63, "Voronoi_volume_A3": 13.0}, "nearest_atom_to_that_site_now_A": 2.16, "Cl_to_that_A": 2.48, "over_the_lowest_form_eV": {"r²SCAN": 0.58}}, {"form": "F", "Cl": {"height_A": -1.21, "neighbours_A": {"Rh": [2.22, 2.34, 2.44, 2.66], "N": [2.55, 2.77]}, "next_atom_beyond_those_A": 2.9, "Voronoi_volume_A3": 15.4, "from_the_nearest_Rh_site_A": 0.95, "Bader_charge_e": -0.34}, "emptiest_Rh_site_before_it_was_emptied": {"height_A": -0.87, "neighbours_A": {"N": [2.12]}, "next_atom_beyond_those_A": 2.63, "Voronoi_volume_A3": 13.0}, "nearest_atom_to_that_site_now_A": 1.84, "Cl_to_that_A": 1.84, "over_the_lowest_form_eV": {"r²SCAN": 0.71}}, {"form": "G", "Cl": {"height_A": -1.25, "neighbours_A": {"Rh": [2.22, 2.29, 2.32]}, "next_atom_beyond_those_A": 2.62, "Voronoi_volume_A3": 14.8, "from_the_nearest_Rh_site_A": 0.87, "Bader_charge_e": -0.34}, "emptiest_Rh_site_before_it_was_emptied": {"height_A": -0.94, "neighbours_A": {"N": [1.98]}, "next_atom_beyond_those_A": 2.63, "Voronoi_volume_A3": 12.9}, "nearest_atom_to_that_site_now_A": 2.01, "Cl_to_that_A": 2.04, "over_the_lowest_form_eV": {"r²SCAN": 1.06}}], "lowest_form_over_the_lowest_state_of_Cl_here_eV": {"r²SCAN": 0.0, "PBEsol": 0.06, "RPBE": 0.0}, "main_hops": [{"hop": 1, "between_forms": ["D", "G"], "atoms_that_move_A": [["Rh", 2.28], ["Cl", 1.87]], "Cl_at_the_top": {"height_A": -1.31, "neighbours_A": {"Rh": [2.34, 2.35, 2.4, 2.52, 2.6, 2.72], "N": [2.68, 2.77]}, "next_atom_beyond_those_A": 3.01, "Voronoi_volume_A3": 14.0, "Bader_charge_e": -0.38}, "top_over_its_two_ends_eV": {"r²SCAN": [1.29, 0.72]}, "top_over_the_lowest_form_eV": {"r²SCAN": 1.79}}, {"hop": 2, "between_forms": ["F", "E"], "atoms_that_move_A": [["Rh", 2.72]], "Rh_at_the_top": {"height_A": -0.98, "neighbours_A": {"N": [1.98]}, "next_atom_beyond_those_A": 2.39, "Voronoi_volume_A3": 15.4, "Bader_charge_e": 0.35}, "top_over_its_two_ends_eV": {"r²SCAN": [1.3, 1.42]}, "top_over_the_lowest_form_eV": {"r²SCAN": 2.0}}], "lowest_route_along_[-101]": {"hops_in_a_repeat": 16, "repeat_A": {"[-101]": 5.38, "[1-21]": 9.31}, "highest_hop": 2, "migration_barrier_eV": {"r²SCAN": 2.0, "PBEsol": 2.39, "RPBE": 1.7}}, "lowest_route_along_[1-21]": {"hops_in_a_repeat": 16, "repeat_A": {"[-101]": 5.38, "[1-21]": 9.31}, "highest_hop": 2, "migration_barrier_eV": {"r²SCAN": 2.0, "PBEsol": 2.39, "RPBE": 1.7}}}, {"defect": "Cl as an interstitial, or on a site beside an interstitial Rh atom", "not_calculated": "The learned potential put this defect's forms, and any routes that it found, over 1 eV above another's."}], "result": {"in the perfect crystal": {"carried_in_r²SCAN_by": "Cl in place of Rh, with one Rh vacancy", "activation_energy_eV": {"r²SCAN": 2.73, "PBEsol": 3.18, "RPBE": 2.6}}, "along [-101]": {"carried_in_r²SCAN_by": "Cl in place of Rh, with one Rh vacancy", "activation_energy_eV": {"r²SCAN": 2.0, "PBEsol": 2.45, "RPBE": 1.7}}, "along [1-21]": {"carried_in_r²SCAN_by": "Cl in place of Rh, with one Rh vacancy", "activation_energy_eV": {"r²SCAN": 2.0, "PBEsol": 2.45, "RPBE": 1.7}}, "segregation_energy_eV_negative_if_bound": {"r²SCAN": -1.73, "PBEsol": -1.56, "RPBE": -1.83}, "easiest_top_over_the_lowest_state_in_the_perfect_crystal_eV": {"r²SCAN": 0.27, "PBEsol": 0.89, "RPBE": -0.13}, "easiest_direction_less_the_perfect_crystal_eV": {"r²SCAN": -0.73, "PBEsol": -0.73, "RPBE": -0.9}, "agreement": "The methods agree on the sign. In r²SCAN, PBEsol and RPBE the activation energy is lower along the interface. They span 0.17 eV, or 19% of the largest.", "with_the_segregation_energy_counted": {"about": "That difference plus the segregation energy is the change in the activation energy of the flux of Cl, while it's dilute and in equilibrium with the perfect crystal. A strongly bound one soon fills its sites, and then gains less.", "easiest_direction_less_the_perfect_crystal_eV": {"r²SCAN": -2.46, "PBEsol": -2.29, "RPBE": -2.73}, "agreement": "The methods agree on the sign. In r²SCAN, PBEsol and RPBE that flux has a lower activation energy along the interface. They span 0.44 eV, or 16% of the largest."}, "log10_rates": {"about": "The common logarithm of (kT/h) exp(−E/kT), per second, with that activation energy as E. The prefactor is assumed, and entropies and correlation are left out, so it may be off by a few powers of ten.", "at_100_C": {"easiest direction": {"r²SCAN": -14.1, "PBEsol": -20.2, "RPBE": -10.1, "spread": 10.1}, "perfect crystal": {"r²SCAN": -24.0, "PBEsol": -30.1, "RPBE": -22.2, "spread": 7.9}}, "at_400_C": {"easiest direction": {"r²SCAN": -1.8, "PBEsol": -5.2, "RPBE": 0.4, "spread": 5.6}, "perfect crystal": {"r²SCAN": -7.3, "PBEsol": -10.7, "RPBE": -6.3, "spread": 4.4}}}}, "structures": {"of": "Cl in place of Rh, with one Rh vacancy, at the interface, relaxed in r²SCAN", "cell_A": [[10.7495, 0.0, 0.0], [-5.3747, 9.3093, 0.0], [-5.3747, 3.1031, 22.7178]], "interface_at_z_A": 11.36, "symbols": "Ta Ta Ta Ta Ta Ta Ta Ta Ta Ta Ta Ta Ta N N N N N N N N N N N N N Rh Rh Rh Rh Rh Rh Rh Rh Rh Rh Rh Rh Rh Rh Rh Rh N N N N N N N N N N N N N Ta Ta Ta Ta Ta Ta Ta Ta Ta Ta Ta Ta Ta N N N N N N N N N N N N N Ta Ta Ta Ta Ta Ta Ta Ta Ta Ta Ta Ta Ta N N N N N N N N N N N N N Rh Rh Rh Rh Rh Rh Rh Rh Rh Rh Rh Rh Rh Rh Rh Rh Rh Rh Rh Rh Rh Rh Rh Rh Rh Rh Rh Rh Rh Rh Rh Rh Rh Rh Rh Rh Rh Rh Rh Rh Rh Rh Rh Rh Rh Rh Rh Rh Rh Rh Rh Rh Rh Rh Rh Rh Rh Rh Rh Rh Rh Rh Rh Rh Rh Rh Rh Rh Rh Rh Rh Rh Rh Rh Rh Rh Rh Rh Cl", "lowest_form_A": [[-6.62, 8.13, 19.21], [-4.56, 5.95, 19.21], [-3.71, 8.82, 19.21], [-2.48, 3.8, 19.22], [-1.65, 6.66, 19.21], [-0.82, 9.54, 19.24], [-5.77, 10.99, 19.21], [0.41, 4.53, 19.25], [1.22, 7.4, 19.22], [-8.69, 10.27, 19.24], [-2.89, 11.7, 19.22], [3.28, 5.26, 19.21], [5.36, 3.09, 19.24], [-4.96, 7.64, 20.31], [-2.95, 5.47, 20.34], [-2.09, 8.3, 20.35], [-0.82, 3.29, 20.44], [-0.05, 6.22, 20.44], [0.83, 9.04, 20.45], [-4.1, 10.46, 20.34], [2.1, 4.08, 20.44], [2.9, 6.97, 20.34], [-6.98, 9.79, 20.35], [-1.27, 11.22, 20.45], [-5.83, 4.81, 20.35], [-9.08, 11.95, 20.45], [-10.26, 12.28, 22.18], [-6.22, 5.25, 22.24], [-7.64, 7.53, 22.23], [-9.04, 9.9, 22.18], [-7.67, 12.32, 22.11], [-3.53, 5.37, 22.23], [-4.96, 7.64, 22.28], [-6.4, 9.91, 22.24], [-5.09, 12.29, 22.23], [-0.87, 5.41, 22.23], [-2.27, 7.74, 22.24], [-3.72, 10.01, 22.23], [-2.29, 12.26, 22.11], [1.81, 5.2, 22.23], [0.44, 7.64, 22.11], [-0.96, 10.03, 22.18], [-4.95, 7.63, 12.34], [-2.89, 5.5, 12.27], [-2.08, 8.32, 12.3], [-0.76, 3.33, 12.22], [0.02, 6.27, 12.29], [0.84, 9.06, 12.2], [-4.09, 10.45, 12.33], [2.15, 4.0, 12.28], [2.95, 6.94, 12.29], [-6.95, 9.77, 12.31], [4.15, 1.92, 12.2], [4.97, 4.81, 12.29], [7.07, 2.63, 12.19], [-6.6, 8.12, 13.45], [-4.53, 5.95, 13.44], [-3.69, 8.82, 13.46], [-2.44, 3.81, 13.4], [-1.62, 6.67, 13.42], [-0.8, 9.55, 13.42], [-5.76, 11.01, 13.44], [0.44, 4.55, 13.39], [1.26, 7.4, 13.44], [2.09, 10.27, 13.41], [2.51, 2.38, 13.46], [3.31, 5.24, 13.42], [5.4, 3.09, 13.42], [-4.95, 7.63, 14.94], [-2.88, 5.47, 14.92], [-2.04, 8.36, 14.93], [-0.81, 3.34, 14.91], [0.02, 6.2, 14.93], [0.84, 9.08, 14.91], [-4.11, 10.51, 14.94], [2.08, 4.06, 14.93], [2.9, 6.92, 14.93], [-7.02, 9.8, 14.93], [-1.21, 11.22, 14.91], [4.98, 4.76, 14.92], [-3.7, 2.62, 14.9], [-6.61, 8.12, 16.33], [-4.54, 5.96, 16.32], [-3.7, 8.83, 16.33], [-2.47, 3.81, 16.32], [-1.64, 6.68, 16.32], [-0.81, 9.55, 16.33], [-5.77, 10.98, 16.33], [0.42, 4.53, 16.33], [1.25, 7.4, 16.33], [2.08, 10.26, 16.33], [2.5, 2.39, 16.34], [3.32, 5.25, 16.33], [5.39, 3.1, 16.33], [-4.96, 7.63, 17.72], [-2.89, 5.47, 17.72], [-2.05, 8.35, 17.73], [-0.81, 3.34, 17.74], [0.0, 6.2, 17.74], [0.83, 9.07, 17.75], [-4.11, 10.51, 17.73], [2.07, 4.07, 17.74], [2.88, 6.93, 17.72], [-7.03, 9.79, 17.73], [-1.23, 11.22, 17.75], [4.96, 4.76, 17.73], [-3.71, 2.62, 17.75], [-3.63, 8.41, 1.66], [0.42, 1.42, 1.69], [-0.94, 3.74, 1.7], [-2.32, 6.05, 1.69], [-0.98, 8.4, 1.68], [3.1, 1.44, 1.68], [1.74, 3.77, 1.7], [0.37, 6.08, 1.7], [1.71, 8.42, 1.68], [5.77, 1.43, 1.69], [4.42, 3.78, 1.69], [3.06, 6.11, 1.69], [4.42, 8.43, 1.66], [8.48, 1.41, 1.69], [7.11, 3.73, 1.67], [5.75, 6.07, 1.66], [-2.32, 7.65, 3.85], [1.73, 0.65, 3.87], [0.38, 2.97, 3.88], [-0.98, 5.31, 3.88], [0.37, 7.65, 3.87], [4.41, 0.66, 3.87], [3.08, 2.98, 3.88], [1.73, 5.31, 3.88], [3.07, 7.63, 3.87], [7.09, 0.65, 3.87], [5.76, 2.98, 3.87], [4.42, 5.3, 3.87], [-5.0, 7.63, 3.88], [-0.97, 0.65, 3.87], [-2.32, 2.98, 3.87], [-3.66, 5.3, 3.87], [-0.98, 6.86, 6.05], [-2.31, 9.18, 6.07], [1.72, 2.21, 6.08], [0.36, 4.53, 6.04], [1.7, 6.87, 6.04], [0.37, 9.19, 6.1], [4.4, 2.2, 6.1], [3.04, 4.53, 6.08], [4.4, 6.86, 6.05], [3.05, 9.19, 6.07], [7.08, 2.2, 6.09], [5.74, 4.52, 6.08], [-3.66, 6.85, 6.05], [-4.99, 9.18, 6.04], [-0.98, 2.2, 6.05], [-2.32, 4.52, 6.07], [0.3, 6.12, 8.18], [-0.97, 8.43, 8.29], [3.04, 1.43, 8.3], [1.69, 3.71, 8.29], [3.09, 6.08, 8.23], [1.72, 8.39, 8.29], [5.73, 1.42, 8.27], [4.38, 3.74, 8.3], [5.75, 6.08, 8.25], [4.39, 8.4, 8.23], [8.39, 1.43, 8.27], [7.06, 3.78, 8.28], [-2.32, 6.11, 8.27], [-3.67, 8.42, 8.24], [0.32, 1.4, 8.23], [-1.04, 3.74, 8.24], [0.43, 7.49, 10.65], [-1.01, 10.01, 10.5], [2.93, 2.98, 10.66], [4.47, 5.26, 10.45], [3.1, 7.56, 10.4], [1.66, 9.89, 10.5], [5.73, 2.98, 10.46], [-3.58, 5.39, 10.42], [-5.0, 7.63, 10.38], [-6.44, 9.92, 10.41], [-2.43, 3.02, 10.51], [-2.31, 7.72, 10.43], [-3.77, 9.98, 10.43], [0.15, 2.91, 10.43], [1.09, 5.2, 10.07]], "top_of_the_easiest_route_A": [[-6.62, 8.13, 19.21], [-4.56, 5.95, 19.21], [-3.71, 8.82, 19.21], [-2.48, 3.8, 19.22], [-1.65, 6.66, 19.21], [-0.82, 9.54, 19.24], [-5.77, 10.99, 19.21], [0.41, 4.53, 19.25], [1.22, 7.4, 19.22], [-8.69, 10.27, 19.24], [-2.89, 11.7, 19.22], [3.28, 5.26, 19.21], [5.36, 3.09, 19.24], [-4.96, 7.64, 20.31], [-2.95, 5.47, 20.34], [-2.09, 8.3, 20.35], [-0.82, 3.29, 20.44], [-0.05, 6.22, 20.44], [0.83, 9.04, 20.45], [-4.1, 10.46, 20.34], [2.1, 4.08, 20.44], [2.9, 6.97, 20.34], [-6.98, 9.79, 20.35], [-1.27, 11.22, 20.45], [-5.83, 4.81, 20.35], [-9.08, 11.95, 20.45], [-10.26, 12.28, 22.18], [-6.22, 5.25, 22.24], [-7.64, 7.53, 22.23], [-9.04, 9.9, 22.18], [-7.67, 12.32, 22.11], [-3.53, 5.37, 22.23], [-4.96, 7.64, 22.28], [-6.4, 9.91, 22.24], [-5.09, 12.29, 22.23], [-0.87, 5.41, 22.23], [-2.27, 7.74, 22.24], [-3.72, 10.01, 22.23], [-2.29, 12.26, 22.11], [1.81, 5.2, 22.23], [0.44, 7.64, 22.11], [-0.96, 10.03, 22.18], [-5.0, 7.63, 12.33], [-2.98, 5.47, 12.33], [-2.1, 8.37, 12.28], [-0.9, 3.33, 12.32], [-0.1, 6.22, 12.27], [0.77, 9.01, 12.26], [-4.18, 10.5, 12.31], [2.01, 4.12, 12.3], [2.86, 6.94, 12.3], [-7.08, 9.79, 12.28], [4.04, 1.99, 12.31], [4.9, 4.78, 12.31], [6.94, 2.61, 12.3], [-6.66, 8.14, 13.43], [-4.61, 5.96, 13.45], [-3.75, 8.84, 13.44], [-2.55, 3.8, 13.46], [-1.71, 6.68, 13.44], [-0.87, 9.57, 13.44], [-5.84, 10.98, 13.45], [0.35, 4.54, 13.45], [1.18, 7.4, 13.44], [2.0, 10.25, 13.42], [2.42, 2.41, 13.45], [3.25, 5.27, 13.45], [5.32, 3.11, 13.46], [-5.0, 7.64, 14.93], [-2.94, 5.48, 14.94], [-2.1, 8.36, 14.93], [-0.86, 3.34, 14.94], [-0.05, 6.21, 14.93], [0.79, 9.07, 14.93], [-4.16, 10.51, 14.94], [2.02, 4.07, 14.94], [2.85, 6.93, 14.93], [-7.07, 9.79, 14.93], [-1.28, 11.22, 14.95], [4.92, 4.78, 14.94], [-3.76, 2.62, 14.94], [-6.65, 8.12, 16.32], [-4.58, 5.97, 16.33], [-3.74, 8.83, 16.33], [-2.51, 3.81, 16.34], [-1.69, 6.68, 16.33], [-0.86, 9.55, 16.34], [-5.81, 10.98, 16.33], [0.38, 4.54, 16.35], [1.2, 7.4, 16.34], [2.04, 10.26, 16.34], [2.45, 2.39, 16.34], [3.27, 5.26, 16.34], [5.34, 3.1, 16.34], [-4.98, 7.64, 17.72], [-2.92, 5.47, 17.73], [-2.08, 8.35, 17.73], [-0.84, 3.34, 17.75], [-0.02, 6.2, 17.75], [0.8, 9.07, 17.76], [-4.14, 10.51, 17.73], [2.04, 4.07, 17.75], [2.86, 6.94, 17.73], [-7.05, 9.79, 17.73], [-1.25, 11.22, 17.76], [4.93, 4.77, 17.74], [-3.74, 2.62, 17.76], [-3.57, 8.4, 1.65], [0.48, 1.43, 1.68], [-0.89, 3.74, 1.69], [-2.26, 6.04, 1.68], [-0.92, 8.39, 1.68], [3.15, 1.44, 1.66], [1.79, 3.78, 1.69], [0.42, 6.07, 1.7], [1.76, 8.41, 1.66], [5.82, 1.42, 1.68], [4.47, 3.78, 1.67], [3.12, 6.11, 1.68], [4.48, 8.42, 1.65], [8.52, 1.41, 1.67], [7.16, 3.72, 1.66], [5.81, 6.07, 1.65], [-2.22, 7.62, 3.85], [1.8, 0.63, 3.85], [0.46, 2.96, 3.88], [-0.88, 5.3, 3.88], [0.47, 7.62, 3.86], [4.49, 0.64, 3.83], [3.15, 2.97, 3.84], [1.83, 5.31, 3.88], [3.17, 7.64, 3.86], [7.18, 0.64, 3.84], [5.84, 2.97, 3.84], [4.51, 5.3, 3.85], [-4.9, 7.62, 3.85], [-0.88, 0.64, 3.85], [-2.22, 2.97, 3.84], [-3.56, 5.3, 3.86], [-0.84, 6.84, 6.06], [-2.2, 9.16, 6.03], [1.82, 2.19, 6.02], [0.49, 4.53, 6.03], [1.84, 6.86, 6.06], [0.49, 9.16, 6.02], [4.5, 2.19, 6.0], [3.18, 4.52, 6.04], [4.53, 6.85, 6.04], [3.17, 9.19, 6.06], [7.19, 2.19, 6.03], [5.86, 4.51, 6.04], [-3.54, 6.83, 6.03], [-4.89, 9.17, 6.04], [-0.87, 2.2, 6.04], [-2.2, 4.5, 6.06], [0.6, 6.1, 8.28], [-0.82, 8.35, 8.2], [3.11, 1.39, 8.16], [1.88, 3.73, 8.19], [3.24, 6.04, 8.24], [1.88, 8.41, 8.28], [5.86, 1.41, 8.09], [4.54, 3.7, 8.22], [5.9, 6.04, 8.23], [4.51, 8.4, 8.24], [8.52, 1.46, 8.25], [7.24, 3.75, 8.28], [-2.14, 6.08, 8.24], [-3.54, 8.37, 8.23], [0.44, 1.38, 8.22], [-0.79, 3.8, 8.23], [2.11, 5.02, 10.5], [0.68, 7.87, 10.56], [3.37, 2.67, 10.51], [4.72, 5.12, 10.37], [3.23, 7.47, 10.43], [6.84, 2.14, 10.38], [-3.4, 5.35, 10.4], [-4.89, 7.57, 10.37], [-6.46, 9.97, 10.42], [-1.81, 3.29, 10.59], [-0.58, 5.54, 10.47], [-2.17, 7.71, 10.41], [-3.74, 9.89, 10.48], [0.63, 2.94, 10.27], [-0.55, 10.18, 10.09]]}, "run_times": ["search for forms and paths on the learned potential PET-MAD, 21 runs (107 to 187 atoms): 2 to 1,771 s each on 8 vCPUs (AMD EPYC, Intel Xeon).", "search for forms and paths on the learned potential PET-MAD, 2 runs (186 to 188 atoms): 3,018 to 7,140 s each on 16 vCPUs (AMD EPYC, Intel Xeon).", "force constants on the learned potential PET-MAD, from which DFT's optimiser starts, 12 runs (186 to 187 atoms): 56 to 331 s each on 8 vCPUs (AMD EPYC, Intel Xeon).", "r²SCAN relaxations of forms, paths and saddles in the DFT code, 15 runs (186 to 187 atoms): 21 to 302 s each on one H100.", "r²SCAN single point, with a search for lower electronic states, in the DFT code, 12 runs (108 to 187 atoms): 38 to 139 s each on one H100.", "PBEsol stresses of the perfect crystal, for its lattice, in the DFT code (1 atoms): 6 s on 16 vCPUs (AMD EPYC).", "PBEsol single point, with a search for lower electronic states, in the DFT code, 9 runs (107 to 187 atoms): 23 to 67 s each on one H100.", "RPBE stresses of the perfect crystal, for its lattice, in the DFT code (1 atoms): 5 s on 16 vCPUs (AMD EPYC).", "RPBE single point, with a search for lower electronic states, in the DFT code, 9 runs (107 to 187 atoms): 22 to 79 s each on one H100.", "r²SCAN single point, with a search for lower electronic states, in the DFT code (187 atoms): 194 s on one H200.", "PBEsol single point, with a search for lower electronic states, in the DFT code, 2 runs (108 to 187 atoms): 21 to 102 s each on one H200.", "RPBE single point, with a search for lower electronic states, in the DFT code, 2 runs (108 to 187 atoms): 22 to 104 s each on one H200.", "r²SCAN relaxations of forms, paths and saddles in the DFT code, 7 runs (107 to 109 atoms): 291 to 2,468 s each on 8 vCPUs (AMD EPYC, Intel Xeon).", "r²SCAN single point, with a search for lower electronic states, in the DFT code, 6 runs (107 to 109 atoms): 354 to 1,252 s each on 16 vCPUs (AMD EPYC, Intel Xeon)."]}